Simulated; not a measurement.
{"property": "how strain changes a point defect's energies", "host": "diamond", "formula": "C", "defect": "O on a site of C paired with O on a site of C", "symbol": "O_C–O_C", "method": "Plane-wave PAW DFT, in a supercell of 256 sites with one k-point away from Γ, Gaussian smearing of 0.01 eV and no symmetry, at 0 K and without vibrations, dispersion or spin–orbit coupling. Each charge starts from its own lowest site, structure and spin, which a search of many sites, rebonded shapes and random moves had found in r²SCAN and HSE06, without strain and with an older build. Other low shapes or spins were tried again here, and any that came lower was taken. HSE06 relaxed the atoms to 0.005 eV/Å without strain, and to 0.01 at each strain of the series. DD-r²SCAN and r²SCAN each moved the atoms again, without strain. Each method has its own lattice and elastic constants, and its cutoff's middle is 510 eV in HSE06, 570 eV in DD-r²SCAN and 570 eV in r²SCAN. DD-r²SCAN is a dielectric-dependent global hybrid on r²SCAN, whose 17.3% of exact exchange is the inverse of r²SCAN's optical permittivity. G₀W₀ gives only the slope of the host's gap, on r²SCAN's orbitals and lattice and among 6×6×6 k-points. Each relaxed cell was searched for lower electronic states, with an open shell's net spin held. A strained one starts from the unstrained structure and magnetic order, so another form may come lower under strain. Dipoles come from the stress less the perfect supercell's, averaged over the defect's own symmetry. Charged formation energies have Kumagai and Oba's correction, with r²SCAN's static permittivity and its slope in the strain. Their dipoles take the band edge's own slope, in place of the program's estimated offset.", "known_error": "Against measurements, and as a share of their mean size, HSE06 missed the volumes of 12 dopants in Si, Ge, GaAs and diamond by 20% on average, the pressure shifts of 16 levels in Si, Ge, GaAs and InP by 19%, and the traceless dipoles of 6 defects in Si and diamond by 26%, with every clear sign right. Most of those levels' shifts are largely the band's own. No other host was checked, and so no oxide or nitride.", "definitions": "Strain and stress are positive in tension. The conventional cell's a lies along x and its b in the plane of x and y, and tensors are listed as xx, yy, zz, yz, xz and xy. The elastic dipole is minus the formation energy's slope in the strain, with the atoms' chemical potentials fixed. The relaxation volume is that energy's slope in the pressure, where 1 Å³ is 6.24 meV/GPa. It's the crystal's change of volume at a fixed number of sites. An atom's listed neighbours are only its nearest, and may leave out bonds that are over about a tenth longer. A charged defect's values depend on where its electrons go, and have the Fermi level tied to the valence band's top unless they name the conduction band. Where a strain splits either edge, dipoles and slopes take its mean, while the series takes the highest valence state and the lowest conduction one. Under biaxial strain the crystal is a film on the named plane with a free face, and under uniaxial stress a bar along the named direction with free sides, both by linear elasticity. Slopes are for the printed orientation under each equivalent plane or direction. The series takes at each sign the one that lowers the energy most, as if the defect could turn. Each charge is oriented and turned by itself, so the difference of two charges' printed slopes needn't be a level's.", "notes": ["At the charge 0: Another spin lay close in the search, so the spin is uncertain.", "By the search it can also take the charge -2 and -1, at which it wasn't strained."], "host_crystal": {"space_group": "Fd-3m", "a_b_c_Å": {"HSE06": [3.546, 3.546, 3.546], "DD-r²SCAN": [3.546, 3.546, 3.546], "r²SCAN": [3.56, 3.56, 3.56]}, "volume_per_atom_Å3": {"HSE06": 5.57, "DD-r²SCAN": 5.57, "r²SCAN": 5.64}, "bulk_modulus_GPa": {"HSE06": 470, "DD-r²SCAN": 471, "r²SCAN": 451}, "elastic_constants_in_HSE06_GPa": {"C11": 1138, "C12": 137, "C44": 609}, "band_gap_eV": {"HSE06": 5.33, "DD-r²SCAN": 5.62, "r²SCAN": 4.36}, "gap_under_pressure_meV_per_GPa": {"HSE06": 5.3, "DD-r²SCAN": 5.5, "r²SCAN": 5.2, "G₀W₀": 6.2}, "dipole_to_add_per_unit_charge_for_the_conduction_band_in_HSE06_eV": [2.5, 2.5, 2.5, 0.0, 0.0, 0.0]}, "states": [{"charge": 2, "net_spin_μB": 0, "structure_in_HSE06": {"point_group_within_0.04_Å": "-3m", "in_words": "One O has 3 C at 1.51 Å, and lies 0.30 Å from a site of C, which in the perfect crystal has 4 neighbours at a mean 1.53 Å. A second has the same distances.", "nearest_atoms_Å": ["O -0.61 0.61 -0.61", "O 0.61 -0.61 0.61", "C -0.43 -1.39 1.39", "C -1.39 -0.43 -1.39", "C 0.43 1.39 -1.39", "C 1.39 0.43 1.39", "C -1.39 1.39 0.43", "C 1.39 -1.39 -0.43"]}, "Bader_charges_and_volumes_in_HSE06": "O -1.02 e and 7.3 Å³; O -1.02 e and 7.3 Å³", "elastic_dipole_eV": {"HSE06": [7.8, 7.8, 7.8, -10.0, 10.0, -10.0], "DD-r²SCAN": [7.9, 7.9, 7.9, -9.9, 9.9, -9.9], "r²SCAN": [8.5, 8.5, 8.5, -9.4, 9.4, -9.4]}, "relaxation_volume_Å3": {"HSE06": 2.6, "DD-r²SCAN": 2.7, "r²SCAN": 3.0}, "relaxation_volume_with_the_Fermi_level_at_the_conduction_band_Å3": {"HSE06": 4.3, "DD-r²SCAN": 4.4, "r²SCAN": 4.7}, "slopes_of_the_formation_energy": {"meV_per_%_of_biaxial_strain": {"(0 0 1), (0 1 0), (1 0 0)": {"HSE06": -137, "DD-r²SCAN": -141, "r²SCAN": -152}}, "meV_per_%_of_strain_under_uniaxial_stress": {"[1 1 0], [1 0 -1], [0 1 1]": {"HSE06": 33, "DD-r²SCAN": 30, "r²SCAN": 20}, "[1 -1 0], [1 0 1], [0 1 -1]": {"HSE06": -169, "DD-r²SCAN": -170, "r²SCAN": -170}}}}, {"charge": 1, "net_spin_μB": 1, "structure_in_HSE06": {"point_group_within_0.04_Å": "m", "in_words": "One O has 3 C at 1.49 to 1.52 Å, and lies 0.32 Å from a site of C, which in the perfect crystal has 4 neighbours at a mean 1.53 Å. One O has 2 C at 1.40 Å, and lies 0.36 Å from a site of C, which in the perfect crystal has 4 neighbours at a mean 1.53 Å. The largest moments, in μB, are 0.51 on C and 0.11 on O.", "nearest_atoms_Å": ["O -0.72 0.54 -0.54", "O 0.72 -0.54 0.54", "C 1.37 0.34 1.41", "C 1.37 -1.41 -0.34", "C -1.47 -0.51 -1.30", "C -1.47 1.30 0.51", "C 0.36 1.30 -1.30", "C -0.68 -1.56 1.56"]}, "Bader_charges_and_volumes_in_HSE06": "O -1.02 e and 7.2 Å³; O -1.15 e and 7.6 Å³", "elastic_dipole_eV": {"HSE06": [23.1, 6.8, 6.8, -12.4, 2.7, -2.7], "DD-r²SCAN": [23.6, 6.8, 6.8, -12.5, 2.5, -2.5], "r²SCAN": [23.7, 7.0, 7.0, -11.9, 2.3, -2.3]}, "relaxation_volume_Å3": {"HSE06": 4.2, "DD-r²SCAN": 4.2, "r²SCAN": 4.5}, "relaxation_volume_with_the_Fermi_level_at_the_conduction_band_Å3": {"HSE06": 5.0, "DD-r²SCAN": 5.1, "r²SCAN": 5.3}, "slopes_of_the_formation_energy": {"meV_per_%_of_biaxial_strain": {"(0 0 1), (0 1 0)": {"HSE06": -283, "DD-r²SCAN": -289, "r²SCAN": -292}, "(1 0 0)": {"HSE06": -81, "DD-r²SCAN": -84, "r²SCAN": -89}}, "meV_per_%_of_strain_under_uniaxial_stress": {"[1 1 0], [1 0 -1]": {"HSE06": -113, "DD-r²SCAN": -117, "r²SCAN": -121}, "[1 -1 0], [1 0 1]": {"HSE06": -167, "DD-r²SCAN": -169, "r²SCAN": -167}, "[0 1 1]": {"HSE06": 85, "DD-r²SCAN": 85, "r²SCAN": 77}, "[0 1 -1]": {"HSE06": -166, "DD-r²SCAN": -167, "r²SCAN": -165}}}}, {"charge": 0, "net_spin_μB": 0, "structure_in_HSE06": {"point_group_within_0.04_Å": "2/m", "in_words": "One O has 2 C at 1.38 Å, and lies 0.38 Å from a site of C, which in the perfect crystal has 4 neighbours at a mean 1.53 Å. A second has the same distances. The largest moments, in μB, are 0.51 on C, -0.51 on C, -0.11 on O and 0.11 on O.", "nearest_atoms_Å": ["O -0.82 0.45 -0.45", "O 0.82 -0.45 0.45", "C -1.45 -0.43 -1.31", "C 1.45 0.43 1.31", "C -1.45 1.31 0.43", "C 1.45 -1.31 -0.43", "C -0.61 -1.47 1.47", "C 0.61 1.47 -1.47"]}, "Bader_charges_and_volumes_in_HSE06": "O -1.16 e and 7.5 Å³; O -1.16 e and 7.5 Å³", "elastic_dipole_eV": {"HSE06": [38.9, 6.8, 6.8, -15.0, -5.4, 5.4], "DD-r²SCAN": [39.8, 6.6, 6.6, -15.1, -5.6, 5.6], "r²SCAN": [38.9, 6.5, 6.5, -14.6, -5.4, 5.4]}, "relaxation_volume_Å3": {"HSE06": 6.0, "DD-r²SCAN": 6.0, "r²SCAN": 6.1}, "slopes_of_the_formation_energy": {"meV_per_%_of_biaxial_strain": {"(0 0 1), (0 1 0)": {"HSE06": -441, "DD-r²SCAN": -449, "r²SCAN": -440}, "(1 0 0)": {"HSE06": -42, "DD-r²SCAN": -44, "r²SCAN": -45}}, "meV_per_%_of_strain_under_uniaxial_stress": {"[1 1 0], [1 0 -1]": {"HSE06": -272, "DD-r²SCAN": -279, "r²SCAN": -272}, "[1 -1 0], [1 0 1]": {"HSE06": -164, "DD-r²SCAN": -166, "r²SCAN": -162}, "[0 1 1]": {"HSE06": 130, "DD-r²SCAN": 131, "r²SCAN": 126}, "[0 1 -1]": {"HSE06": -172, "DD-r²SCAN": -174, "r²SCAN": -170}}}}], "levels": [{"transition": "(+2/+1)", "above_the_valence_band_eV": {"HSE06": 1.6, "DD-r²SCAN": 1.58, "r²SCAN": 0.96}, "growth_of_its_distance_from_the_valence_band_meV_per_GPa": {"HSE06": 10, "DD-r²SCAN": 10, "r²SCAN": 9}, "growth_of_its_distance_from_the_conduction_band_meV_per_GPa": {"HSE06": -4, "DD-r²SCAN": -4, "r²SCAN": -4}}, {"transition": "(+1/0)", "above_the_valence_band_eV": {"HSE06": 2.2, "DD-r²SCAN": 2.17, "r²SCAN": 1.53}, "growth_of_its_distance_from_the_valence_band_meV_per_GPa": {"HSE06": 11, "DD-r²SCAN": 11, "r²SCAN": 10}, "growth_of_its_distance_from_the_conduction_band_meV_per_GPa": {"HSE06": -6, "DD-r²SCAN": -6, "r²SCAN": -5}}], "agreement_of_the_methods": "Each of the defect's volumes and slopes has 3 methods. Of the 24 that aren't close to zero, they agree on every sign, and their range is a median 6% of the largest size. They agree on the order of the charges' volumes.", "series_in_HSE06": {"hydrostatic_pressure": {"volume_change_%": [-1.5, 0.0, 1.5], "pressure_GPa": [7.27, 0.0, -6.85], "band_gap_eV": [5.366, 5.328, 5.291], "charge_+2": {"change_in_formation_energy_meV": [119, 0, -119], "the_same_at_the_conduction_band_meV": [195, 0, -193], "mean_distance_from_O_to_its_3_nearest_C_Å": [1.503, 1.512, 1.52]}, "charge_+1": {"change_in_formation_energy_meV": [185, 0, -185], "the_same_at_the_conduction_band_meV": [223, 0, -222], "mean_distance_from_O_to_its_3_nearest_C_Å": [1.494, 1.503, 1.512], "mean_distance_from_O_to_its_2_nearest_C_Å": [1.391, 1.396, 1.401]}, "charge_0": {"change_in_formation_energy_meV": [263, 0, -262], "mean_distance_from_O_to_its_2_nearest_C_Å": [1.379, 1.384, 1.388]}, "(+2/+1)_above_the_valence_band_eV": [1.665, 1.599, 1.534], "(+1/0)_above_the_valence_band_eV": [2.282, 2.204, 2.126]}, "biaxial_strain_on_(0 0 1)_unless_another_is_named": {"strain_%": [-2.0, -1.0, 0.0, 1.0, 2.0], "stress_GPa": [-26.73, -12.88, 0.0, 11.97, 23.08], "volume_change_per_unit_strain": 1.76, "band_gap_eV": [5.069, 5.2, 5.328, 4.952, 4.591], "rise_of_the_valence_top_beyond_its_mean_slope_meV": [146, 69, 0, 130, 254], "what_spin–orbit_coupling_would_add_to_that_rise_meV": [0, 0, 0, -5, -5], "charge_+2": {"change_in_formation_energy_meV": [534, 269, 0, 111, 194], "the_same_at_the_conduction_band_meV": [16, 13, 0, -641, -1280], "mean_distance_from_O_to_its_3_nearest_C_Å": [1.492, 1.501, 1.512, 1.522, 1.533]}, "charge_+1": {"plane": ["(1 0 0)", "(1 0 0)", null, "(0 0 1)", "(0 0 1)"], "change_in_formation_energy_meV": [269, 141, 0, -163, -348], "the_same_at_the_conduction_band_meV": [10, 13, 0, -539, -1085], "mean_distance_from_O_to_its_3_nearest_C_Å": [1.486, 1.494, 1.503, 1.514, 1.526], "mean_distance_from_O_to_its_2_nearest_C_Å": [1.378, 1.387, 1.396, 1.4, 1.403]}, "charge_0": {"plane": ["(1 0 0)", "(1 0 0)", null, "(0 0 1)", "(0 0 1)"], "change_in_formation_energy_meV": [45, 32, 0, -449, -912], "mean_distance_from_O_to_its_2_nearest_C_Å": [1.367, 1.376, 1.384, 1.388, 1.392]}, "(+2/+1)_above_the_valence_band_eV": [1.334, 1.471, 1.599, 1.325, 1.057], "(+1/0)_above_the_valence_band_eV": [1.98, 2.095, 2.204, 1.918, 1.64]}, "uniaxial_stress_along_[1 1 0]_unless_another_is_named": {"strain_%": [-1.0, 0.0, 1.0], "stress_GPa": [-12.67, 0.0, 11.93], "volume_change_per_unit_strain": 0.87, "band_gap_eV": [5.247, 5.328, 5.13], "rise_of_the_valence_top_beyond_its_mean_slope_meV": [52, 0, 63], "what_spin–orbit_coupling_would_add_to_that_rise_meV": [-4, 0, -4], "charge_+2": {"direction": ["[1 1 0]", null, "[1 -1 0]"], "change_in_formation_energy_meV": [67, 0, -48], "the_same_at_the_conduction_band_meV": [-95, 0, -444], "mean_distance_from_O_to_its_3_nearest_C_Å": [1.504, 1.512, 1.514]}, "charge_+1": {"direction": ["[0 1 1]", null, "[1 -1 0]"], "change_in_formation_energy_meV": [-37, 0, -109], "the_same_at_the_conduction_band_meV": [-118, 0, -307], "mean_distance_from_O_to_its_3_nearest_C_Å": [1.496, 1.503, 1.506], "mean_distance_from_O_to_its_2_nearest_C_Å": [1.388, 1.396, 1.398]}, "charge_0": {"direction": ["[0 1 1]", null, "[1 1 0]"], "change_in_formation_energy_meV": [-133, 0, -284], "mean_distance_from_O_to_its_2_nearest_C_Å": [1.376, 1.384, 1.385]}, "(+2/+1)_above_the_valence_band_eV": [1.495, 1.599, 1.538], "(+1/0)_above_the_valence_band_eV": [2.107, 2.204, 2.029]}}, "run_times": ["HSE06 relaxation and search for lower states of the perfect supercell, in the DFT code (256 atoms): 982 s on 8 vCPUs (AMD EPYC).", "HSE06 relaxation and search for lower states, in the DFT code, 3 runs (256 atoms): 25 to 29 s each on one H100.", "HSE06 relaxations and searches for lower states under strain of the perfect supercell, in the DFT code, 4 runs (256 atoms): 34 to 77 s each on one H200.", "HSE06 relaxations and searches for lower states under strain, in the DFT code, 3 runs (256 atoms): 146 to 204 s each on one H100.", "HSE06 relaxations and searches for lower states under strain of the perfect supercell, in the DFT code, 2 runs (256 atoms): 41 to 68 s each on one H100.", "r²SCAN relaxation and search for lower states of the perfect supercell, in the DFT code (256 atoms): 198 s on 8 vCPUs (AMD EPYC).", "r²SCAN relaxation, in the DFT code, 2 runs (256 atoms): 276 to 278 s each on 8 vCPUs (Intel Xeon).", "HSE06 relaxation, in the DFT code, 2 runs (256 atoms): 18 to 19 s each on one H100.", "DD-r²SCAN relaxation and search for lower states of the perfect supercell, in the DFT code (256 atoms): 31 s on one H200.", "DD-r²SCAN relaxation and search for lower states, in the DFT code, 3 runs (256 atoms): 30 to 36 s each on one H100.", "r²SCAN relaxation and search for lower states, in the DFT code, 3 runs (256 atoms): 250 to 303 s each on 8 vCPUs (AMD EPYC, Intel Xeon)."]}